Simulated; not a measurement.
{"series": "Adsorption of SiMe3Cl on fluorinated crystalline oxides", "what_changes": "the oxide", "about": "These values are gathered from the members' own records, and the series may have further members that aren't given here. A pair of members is compared in the methods that have both. The methods disagree on it if two put it in opposite orders, each by more than any stated margin, and it's otherwise too close to tell if one is within that margin. Signs are counted likewise. A percentage is null where the mean size is within the margin. Agreement between methods doesn't show that they're right.", "quantities": [{"quantity": "adsorption energy, in eV", "methods_and_checks": ["Plane-wave PAW DFT, with one adsorbate in a periodic slab's cell. A learned potential proposed the poses, r²SCAN+rVV10 relaxed the best, and the other functionals took its lowest structure, which they relaxed again on metals and left as it was elsewhere, so another form may be lower in them. Each value is for the lowest structure found in which the adsorbate stays whole, counted from the clean slab and the free adsorbate, and is negative for binding. A member that reacted in every start, or in effect in its lowest structure, is missing. Reactions weren't searched for and no barrier was calculated, so a member with no remark on a lower product may be only metastable too. Members can also differ in their cell, as each one's coverage shows, and unlike surfaces in their slab's thickness and in how fully they're ended."], "members": [{"member": "fluorinated MgO(111), with 13.1 bridging F per nm²", "note": "1.1 per nm²; no bond to the surface; its class is unchecked against measurements", "r²SCAN+rVV10": -0.3, "rev-vdW-DF2": -0.26, "RPBE-D3": -0.39, "HSE06-D3": -0.48, "ωB97M-V": -0.33}, {"member": "fluorinated α-Al₂O₃(0001), with 15.3 bridging F per nm²", "note": "0.7 per nm²; no bond to the surface; its class is unchecked against measurements", "r²SCAN+rVV10": -0.32, "rev-vdW-DF2": -0.29, "RPBE-D3": -0.34, "HSE06-D3": -0.43, "ωB97M-V": -0.36}, {"member": "α-cristobalite SiO₂(101) with 4.9 F per nm²", "note": "0.6 per nm²; no bond to the surface; its class is unchecked against measurements", "r²SCAN+rVV10": -0.45, "rev-vdW-DF2": -0.37, "RPBE-D3": -0.39, "HSE06-D3": -0.48, "ωB97M-V": -0.47}, {"member": "fluorinated anatase TiO₂(101), with 5.2 terminal F and 5.2 bridging F per nm²", "note": "0.9 per nm²; no bond to the surface; its class is unchecked against measurements", "r²SCAN+rVV10": -0.39, "rev-vdW-DF2": -0.31, "RPBE-D3": -0.38, "HSE06-D3": -0.48, "ωB97M-V": -0.4}, {"member": "fluorinated wurtzite ZnO(10-10), with 11.9 F per nm²", "note": "0.7 per nm²; Cl bonded to the surface's Zn at 2.38 Å, with 1 Zn–O bond of the slab opened; counted from a metastable form of the clean slab; the search also met a lower product of a reaction, at -1.53 eV in r²SCAN+rVV10; its class is unchecked against measurements", "r²SCAN+rVV10": -0.75, "rev-vdW-DF2": -0.66, "RPBE-D3": -0.66, "HSE06-D3": -0.77, "ωB97M-V": -0.73}, {"member": "fluorinated β-Ga₂O₃(010), with 2.9 terminal F and 8.7 bridging F per nm²", "note": "0.7 per nm²; Cl bonded to the surface's Ga at 2.44 Å; counted from a metastable form of the clean slab; the search also met a lower product of a reaction, at -1.94 eV in r²SCAN+rVV10; its class is unchecked against measurements", "r²SCAN+rVV10": -1.06, "rev-vdW-DF2": -0.84, "RPBE-D3": -0.68, "HSE06-D3": -1.0, "ωB97M-V": -1.03}, {"member": "fluorinated rutile GeO₂(110), with 5.6 terminal F and 5.6 bridging F per nm²", "note": "0.9 per nm²; no bond to the surface; its class is unchecked against measurements", "r²SCAN+rVV10": -0.43, "rev-vdW-DF2": -0.39, "RPBE-D3": -0.39, "HSE06-D3": -0.47, "ωB97M-V": -0.45}, {"member": "fluorinated bixbyite Y₂O₃(111), with 3.1 bridging F per nm²", "note": "0.5 per nm²; Cl bonded to the surface's Y at 3.12 Å; the search also met a lower product of a reaction, at -2.12 eV in r²SCAN+rVV10; its class is unchecked against measurements", "r²SCAN+rVV10": -0.92, "rev-vdW-DF2": -0.82, "RPBE-D3": -0.85, "HSE06-D3": -1.14, "ωB97M-V": -0.95}, {"member": "fluorinated monoclinic ZrO₂(-111), with 18.0 F per nm²", "note": "0.8 per nm²; Cl bonded to the surface's Zr at 3.03 Å, with 1 Zr–F bond of the slab opened; counted from a metastable form of the clean slab; its class is unchecked against measurements", "r²SCAN+rVV10": -0.64, "rev-vdW-DF2": -0.53, "RPBE-D3": -0.44, "HSE06-D3": -0.81, "ωB97M-V": -0.7}, {"member": "fluorinated bixbyite In₂O₃(111), with 3.4 bridging F per nm²", "note": "0.6 per nm²; Cl bonded to the surface's In at 2.80 Å; the search also met a lower product of a reaction, at -1.99 eV in r²SCAN+rVV10; its class is unchecked against measurements", "r²SCAN+rVV10": -0.93, "rev-vdW-DF2": -0.78, "RPBE-D3": -0.77, "HSE06-D3": -1.01, "ωB97M-V": -0.95}, {"member": "fluorinated rutile SnO₂(110), with 4.7 terminal F and 4.7 bridging F per nm²", "note": "0.8 per nm²; no bond to the surface; its class is unchecked against measurements", "r²SCAN+rVV10": -0.52, "rev-vdW-DF2": -0.48, "RPBE-D3": -0.45, "HSE06-D3": -0.54, "ωB97M-V": -0.51}, {"member": "fluorinated hexagonal La₂O₃(0001), with 15.0 F per nm²", "note": "0.8 per nm²; Cl bonded to the surface's La at 3.10 Å; counted from a metastable form of the clean slab; its class is unchecked against measurements", "r²SCAN+rVV10": -0.69, "rev-vdW-DF2": -0.58, "RPBE-D3": -0.6, "HSE06-D3": -0.81, "ωB97M-V": -0.71}, {"member": "fluorinated monoclinic HfO₂(-111), with 18.3 F per nm²", "note": "0.8 per nm²; Cl bonded to the surface's Hf at 2.65 Å, with 3 Hf–O and 6 Hf–F bonds of the slab opened; counted from a metastable form of the clean slab; its class is unchecked against measurements", "r²SCAN+rVV10": -0.69, "rev-vdW-DF2": -0.73, "RPBE-D3": -0.98, "HSE06-D3": -0.93, "ωB97M-V": -0.76}], "agreement": {"margin": 0.05, "all methods": {"on_each_member's_sign": {"agree": 13, "disagree": 0}, "on_each_pair's_order": {"agree": 50, "disagree": 6, "too_close_to_tell": 22}}, "rev-vdW-DF2 against r²SCAN+rVV10": {"on_each_member's_sign": {"agree": 13, "disagree": 0}, "on_each_pair's_order": {"agree": 65, "disagree": 1, "too_close_to_tell": 12}, "mean_difference": 0.0808, "mean_absolute_difference_as_percent_of_the_mean_size": 14.0, "mean_absolute_difference_in_changes_between_members_as_percent_of_their_mean_size": 24.5}, "RPBE-D3 against r²SCAN+rVV10": {"on_each_member's_sign": {"agree": 13, "disagree": 0}, "on_each_pair's_order": {"agree": 53, "disagree": 6, "too_close_to_tell": 19}, "mean_difference": 0.0592, "mean_absolute_difference_as_percent_of_the_mean_size": 19.4, "mean_absolute_difference_in_changes_between_members_as_percent_of_their_mean_size": 57.7}, "HSE06-D3 against r²SCAN+rVV10": {"on_each_member's_sign": {"agree": 13, "disagree": 0}, "on_each_pair's_order": {"agree": 59, "disagree": 2, "too_close_to_tell": 17}, "mean_difference": -0.0969, "mean_absolute_difference_as_percent_of_the_mean_size": 17.1, "mean_absolute_difference_in_changes_between_members_as_percent_of_their_mean_size": 35.7}, "ωB97M-V against r²SCAN+rVV10": {"on_each_member's_sign": {"agree": 13, "disagree": 0}, "on_each_pair's_order": {"agree": 66, "disagree": 0, "too_close_to_tell": 12}, "mean_difference": -0.02, "mean_absolute_difference_as_percent_of_the_mean_size": 4.7, "mean_absolute_difference_in_changes_between_members_as_percent_of_their_mean_size": 11.3}}}]}